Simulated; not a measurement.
{"material": "I4₁/amd ZrSiO₄(110) on P4₁2₁2 TeO₂(101)", "family": "junctions of semiconductors and insulators", "design": {"substrate": "TeO2", "film": "ZrSiO4", "fit": 1}, "method": "One abrupt interface between two stoichiometric slabs in vacuum, at 0 K, with the film strained to the substrate. Indices are on the axes of each space group's standard setting. Each crystal was relaxed beforehand in r²SCAN+rVV10 in VASP. The learned potential PET-MAD ranked its faces and endings, and with D3 chose the arrangement, and but for magnetic metals and some other magnets set the film's thinning and inner displacements and each slab's far face, which DFT holds as they are. r²SCAN+rVV10 in our DFT code (PAW, 480 eV, dipole correction) relaxed up to 6 Å on each side of the interface, and the same atoms of each slab alone, for up to three pairs of endings. The values are those of the pair with the highest work of separation less the cost of its two cuts, which is the potential's less what the bare slabs gain in DFT. Band edges are those of the unstrained bulk crystals in HSE06, plus any spin–orbit shift from r²SCAN in VASP, lined up by the atoms' potentials in each slab's middle, and followed to the interface along any field there.", "check_against_measurements": {"summary": "The valence offsets were compared with published measurements on 103 pairs, whatever face was measured, and the conduction offsets on 40, many of them derived from measured gaps. They were 0.91 and 0.93 eV off (root mean square). Half of the valence offsets were within 0.38 eV, but 19 missed by over 1 eV, and the worst by 3.9 eV. Sorted afterwards, those with a face that is said to be made neutral by a partly filled plane, or with a warning of a field, did no better than predicting no change, and those with a gap of over 6 eV were about 1.2 eV off. The work and the dipole are unchecked. About a fifth of the library was added after this comparison: most of its magnets, ordered alloys and semimetals, every crystal of over 24 atoms, and those with Pr, Nd or a noble gas.", "properties": {"valence offset": {"bar": "missed, with a mean error in a change of 0.92 eV, against a bar of 0.35 and 1.76 for predicting no change", "least_change_taken_as_resolved": "0.95 eV"}, "conduction offset": {"bar": "missed, with a mean error in a change of 0.70 eV, against a bar of 0.35 and 1.42 for predicting no change", "least_change_taken_as_resolved": "0.95 eV"}}}, "warnings": ["Nothing tests whether the two crystals would react, or whether this interface could be grown. Other faces, endings or oxygen contents can give very different values."], "caution": "Some of these results are doubtful; see the notes after them.", "substrate": {"formula": "TeO2", "space_group": "P4_12_12", "lattice_lengths_A": [4.776, 4.776, 7.6], "face": "(101)", "cells_in_the_ending": 1, "outer_planes_before_relaxing": "TeO₂, TeO at 0.9 Å, O at 1.2 Å, TeO at 1.7 Å", "hse06_gap_eV": 4.13, "r2scan_rvv10_gap_without_spin_orbit_coupling_eV": 3.46, "spin_orbit_coupling_included": true, "bare_ionisation_energy_eV": 7.07, "bare_electron_affinity_eV": 2.95}, "film": {"formula": "ZrSiO4", "space_group": "I4_1/amd", "lattice_lengths_A": [6.605, 6.605, 5.99], "face": "(110)", "cells_in_the_ending": 1, "outer_planes_before_relaxing": "O₂, ZrSi at 0.9 Å, O₂ at 1.7 Å, O₂ at 2.3 Å", "note": "The lattice lengths are the unstrained crystal's, and the bare levels the strained film's.", "hse06_gap_eV": 6.49, "r2scan_rvv10_gap_without_spin_orbit_coupling_eV": 5.27, "spin_orbit_coupling_included": true, "bare_ionisation_energy_eV": 9.29, "bare_electron_affinity_eV": 2.8}, "fit": "3 cells of ZrSiO₄(110) on 2 of TeO₂(101), with [1-10] along [010], in 85.7 Å² and 264 atoms; the film is strained by +2.2% and −0.1% in the plane and −1.4% along its normal", "values": {"valence_offset_eV": -1.35, "conduction_offset_eV": 1.01, "work_of_separation_J_per_m2": 0.74, "shortest_distance_across_A": 2.1, "interface_dipole_eV": 0.86, "alignment": "straddling (type I), with the lower conduction edge in TeO₂ and the higher valence edge in TeO₂"}, "standard_errors": {}, "definitions": {"valence_offset_eV": "The film's valence edge less the substrate's.", "conduction_offset_eV": "The film's conduction edge less the substrate's.", "work_of_separation_J_per_m2": "The energy to part the interface into two relaxed slabs, with the film still strained.", "shortest_distance_across_A": "The shortest distance between an atom of the substrate and one of the film.", "interface_dipole_eV": "How far joining raises the film's levels against the substrate's, from where a common vacuum level puts them."}, "search": ["the learned potential PET-MAD, with D3's dispersion, relaxed 32 placings, and has a work of separation of 0.81 J/m² for this one", "TeO₂ ends, before relaxing and in one cell of its face, in TeO₂, TeO at 0.9 Å, O at 1.2 Å, TeO at 1.7 Å", "ZrSiO₄ ends, before relaxing and in one cell of its face, in O₂, ZrSi at 0.9 Å, O₂ at 1.7 Å, O₂ at 2.3 Å"], "other_endings": [], "bonding": "shortest distance across 2.10 Å (Zr–O, the film's atom first); contacts within 1.17 times their covalent radii and 0.7 Å of both atoms' shortest: Zr–O 3.5 per nm² at 2.10–2.27 Å, O–Te 1.2 per nm² at 2.10 Å", "structure": {"cell_A": [[-9.552, 0.0, 0.0], [-4.776, -8.976, 0.0], [0.0, 0.0, 51.84]], "symbols": "Te O O O Te O O Te O O O Te Te O O O Te O O Te O O O Te Te O O O Te O O Te O O O Te Te O O O Te O O Te O O O Te Te O O O Te O O Te O O O Te Te O O O Te O O Te O O O Te Te O O O Te O O Te O O O Te Te O O O Te O O Te O O O Te Te O O O Te O O Te O O O Te Te O O O Te O O Te O O O Te O O Zr Si O O O O Zr Si O O O O Zr Si O O O O Zr Si O O O O Zr Si O O O O Zr Si O O O O Zr Si O O O O Zr Si O O O O Zr Si O O O O Zr Si O O O O Zr Si O O O O Zr Si O O O O Zr Si O O O O Zr Si O O O O Zr Si O O O O Zr Si O O O O Zr Si O O O O Zr Si O O O O Zr Si O O O O Zr Si O O O O Zr Si O O O O Zr Si O O O O Zr Si O O O O Zr Si O O", "substrate_atoms": 120, "positions_from_the_learned_potential_A": [[-4.82, -1.51, 6.8], [-8.83, -3.56, 6.94], [-5.68, -8.74, 6.69], [-5.52, -6.0, 7.2], [-6.88, -7.28, 7.52], [-6.18, -2.27, 7.87], [-8.52, -0.83, 8.28], [-9.38, -4.58, 8.42], [-7.99, -5.85, 8.67], [-7.93, -3.4, 9.57], [-6.44, -7.93, 9.26], [-7.28, -1.66, 9.56], [-4.87, -7.58, 10.71], [-8.89, -1.23, 10.87], [-5.42, -5.79, 10.92], [-5.92, -3.18, 11.43], [-7.05, -4.69, 11.73], [-6.01, -8.47, 11.93], [-8.4, -7.12, 12.35], [-9.44, -1.92, 12.55], [-8.32, -3.41, 12.84], [-7.82, -0.84, 13.36], [-6.51, -5.28, 13.43], [-7.27, -8.02, 13.56], [-4.88, -5.02, 14.76], [-8.9, -7.76, 14.9], [-5.43, -3.23, 14.96], [-5.93, -0.66, 15.48], [-7.05, -2.14, 15.77], [-6.01, -5.93, 15.97], [-8.4, -4.58, 16.39], [-9.44, -8.36, 16.6], [-8.32, -0.87, 16.88], [-7.82, -7.27, 17.41], [-6.51, -2.74, 17.47], [-7.27, -5.48, 17.61], [-4.88, -2.48, 18.8], [-8.9, -5.22, 18.94], [-5.43, -0.69, 19.0], [-5.93, -7.09, 19.53], [-7.05, -8.58, 19.81], [-6.01, -3.39, 20.02], [-8.4, -2.03, 20.44], [-9.41, -5.82, 20.68], [-8.36, -7.36, 20.98], [-7.83, -4.75, 21.47], [-6.45, -0.19, 21.53], [-7.34, -2.95, 21.73], [-4.79, -8.74, 22.65], [-8.89, -2.57, 23.03], [-5.5, -7.07, 22.93], [-5.92, -4.23, 24.1], [-6.85, -5.26, 25.53], [-6.22, -0.98, 24.0], [-8.46, -8.94, 25.0], [-9.67, -3.05, 24.75], [-8.45, -4.5, 24.85], [-8.21, -1.79, 26.09], [-6.18, -3.92, 26.67], [-7.29, -0.11, 25.71], [-9.59, -1.51, 6.8], [-4.05, -3.56, 6.94], [-10.46, -8.74, 6.69], [-10.3, -6.0, 7.2], [-11.65, -7.28, 7.52], [-1.4, -2.27, 7.87], [-3.74, -0.83, 8.28], [-4.61, -4.58, 8.42], [-3.21, -5.85, 8.67], [-3.16, -3.4, 9.57], [-11.22, -7.93, 9.26], [-2.5, -1.66, 9.56], [-9.64, -7.58, 10.71], [-4.12, -1.23, 10.87], [-10.2, -5.79, 10.92], [-10.7, -3.18, 11.43], [-11.83, -4.69, 11.73], [-10.78, -8.47, 11.93], [-13.17, -7.12, 12.35], [-4.67, -1.92, 12.55], [-3.54, -3.41, 12.84], [-3.04, -0.84, 13.36], [-11.28, -5.28, 13.43], [-12.05, -8.02, 13.56], [-9.66, -5.02, 14.76], [-13.67, -7.76, 14.9], [-10.21, -3.23, 14.96], [-1.16, -0.66, 15.48], [-2.28, -2.14, 15.77], [-10.78, -5.93, 15.97], [-3.62, -4.58, 16.39], [-4.67, -8.36, 16.6], [-3.54, -0.87, 16.88], [-12.6, -7.27, 17.41], [-1.73, -2.74, 17.47], [-12.05, -5.48, 17.61], [-9.66, -2.48, 18.8], [-4.12, -5.22, 18.94], [-0.66, -0.69, 19.0], [-10.71, -7.09, 19.53], [-11.83, -8.58, 19.81], [-10.78, -3.39, 20.02], [-3.62, -2.03, 20.44], [-4.69, -5.77, 20.69], [-13.12, -7.3, 20.93], [-3.05, -4.75, 21.47], [-1.67, -0.25, 21.48], [-2.49, -2.95, 21.67], [-9.78, -8.87, 22.98], [-3.94, -2.68, 23.13], [-10.38, -7.16, 23.35], [-10.84, -4.42, 23.87], [-11.97, -5.9, 24.41], [-1.27, -0.73, 23.89], [-13.35, -8.34, 24.52], [-4.62, -3.01, 24.88], [-3.56, -4.52, 25.49], [-1.47, -1.05, 26.62], [-11.35, -6.56, 26.01], [-6.65, -8.68, 25.38], [-6.39, -4.27, 45.14], [-2.81, -4.64, 45.15], [-2.22, -2.96, 44.1], [-11.77, -5.95, 44.35], [-7.99, -3.93, 43.41], [-10.78, -4.98, 43.41], [-8.48, -6.38, 42.74], [-10.28, -2.53, 42.74], [-9.38, -4.46, 41.91], [-4.6, -4.46, 41.89], [-10.24, -6.38, 41.04], [-8.52, -2.54, 41.04], [-10.91, -4.04, 40.46], [-7.85, -4.88, 40.46], [-11.77, -5.96, 39.6], [-2.22, -2.96, 39.6], [-3.09, -4.03, 38.75], [-6.12, -4.88, 38.75], [-8.5, -3.39, 38.15], [-10.26, -5.53, 38.15], [-4.6, -4.46, 37.3], [-9.38, -4.46, 37.3], [-10.25, -3.39, 36.44], [-8.51, -5.53, 36.44], [-6.12, -4.03, 35.85], [-3.09, -4.88, 35.85], [-6.99, -5.96, 34.99], [-11.77, -5.95, 34.99], [-7.87, -4.03, 34.14], [-10.89, -4.88, 34.14], [-8.5, -6.38, 33.54], [-10.26, -2.54, 33.55], [-9.38, -4.46, 32.69], [-4.6, -4.46, 32.69], [-10.24, -6.38, 31.82], [-8.53, -2.54, 31.82], [-10.88, -4.05, 31.22], [-7.86, -4.88, 31.23], [-11.78, -5.94, 30.4], [-2.21, -2.97, 30.37], [-3.09, -4.04, 29.54], [-6.12, -4.89, 29.53], [-8.45, -3.46, 28.86], [-10.26, -5.57, 28.87], [-9.41, -7.5, 28.26], [-9.29, -4.57, 27.98], [-10.06, -3.5, 27.04], [-8.48, -5.8, 27.23], [-1.62, -1.28, 45.14], [-7.59, -1.65, 45.15], [-11.77, -8.94, 44.1], [-6.99, -2.96, 44.35], [-3.21, -0.94, 43.41], [-6.0, -1.99, 43.41], [-3.71, -3.39, 42.74], [-10.28, -8.52, 42.74], [-4.61, -1.47, 41.91], [-9.38, -1.47, 41.89], [-5.47, -3.39, 41.04], [-8.52, -8.52, 41.04], [-6.13, -1.05, 40.46], [-3.08, -1.89, 40.46], [-6.99, -2.96, 39.6], [-11.77, -8.95, 39.6], [-7.87, -1.04, 38.75], [-1.34, -1.89, 38.75], [-3.73, -0.4, 38.15], [-5.48, -2.54, 38.15], [-9.38, -1.46, 37.3], [-4.6, -1.47, 37.3], [-5.48, -0.4, 36.44], [-3.73, -2.54, 36.44], [-1.35, -1.04, 35.85], [-7.87, -1.89, 35.85], [-2.22, -2.96, 34.99], [-6.99, -2.96, 34.99], [-3.09, -1.04, 34.14], [-6.12, -1.89, 34.14], [-3.73, -3.39, 33.54], [-10.26, -8.52, 33.55], [-4.6, -1.46, 32.69], [-9.38, -1.47, 32.69], [-5.47, -3.38, 31.83], [-8.51, -8.53, 31.83], [-6.17, -1.04, 31.24], [-3.05, -1.89, 31.24], [-7.02, -2.96, 30.38], [-7.07, -0.01, 30.37], [-7.91, -1.07, 29.47], [-1.32, -1.92, 29.49], [-3.65, -0.4, 28.98], [-5.51, -2.48, 29.01], [-4.64, -4.43, 28.12], [-4.57, -1.47, 28.12], [-5.31, -0.26, 27.31], [-3.81, -2.64, 27.31], [-11.17, -7.26, 45.14], [-7.59, -7.64, 45.15], [-6.99, -5.95, 44.1], [-6.99, -8.95, 44.35], [-12.76, -6.92, 43.41], [-6.0, -7.98, 43.41], [-8.48, -0.4, 42.74], [-5.5, -5.52, 42.74], [-4.61, -7.45, 41.91], [-9.38, -7.45, 41.89], [-0.69, -0.39, 41.04], [-3.74, -5.53, 41.04], [-6.13, -7.03, 40.46], [-12.63, -7.87, 40.46], [-6.99, -8.95, 39.6], [-6.99, -5.95, 39.6], [-7.87, -7.02, 38.75], [-10.89, -7.88, 38.75], [-3.73, -6.38, 38.15], [-5.48, -8.52, 38.15], [-9.38, -7.45, 37.3], [-4.6, -7.45, 37.3], [-5.48, -6.38, 36.44], [-13.28, -8.52, 36.44], [-10.9, -7.02, 35.85], [-7.87, -7.88, 35.85], [-11.77, -8.95, 34.99], [-6.99, -8.95, 34.99], [-12.64, -7.02, 34.14], [-6.12, -7.88, 34.14], [-8.5, -0.4, 33.54], [-5.48, -5.53, 33.55], [-4.6, -7.45, 32.69], [-9.38, -7.45, 32.69], [-0.69, -0.39, 31.83], [-3.73, -5.53, 31.84], [-6.12, -7.02, 31.26], [-12.69, -7.87, 31.2], [-6.95, -8.95, 30.41], [-6.98, -5.95, 30.4], [-7.88, -7.04, 29.57], [-10.94, -7.89, 29.54], [-3.67, -6.36, 28.89], [-5.54, -8.46, 28.91], [-9.47, -1.55, 27.98], [-4.6, -7.41, 28.07], [-5.35, -6.3, 27.17], [-13.35, -8.58, 27.27]], "relaxed_positions_A": [[-4.82, -1.51, 6.8], [-8.83, -3.56, 6.94], [-5.68, -8.74, 6.69], [-5.52, -6.0, 7.2], [-6.88, -7.28, 7.52], [-6.18, -2.27, 7.87], [-8.52, -0.83, 8.28], [-9.38, -4.58, 8.42], [-7.99, -5.85, 8.67], [-7.93, -3.4, 9.57], [-6.44, -7.93, 9.26], [-7.28, -1.66, 9.56], [-4.87, -7.58, 10.71], [-8.89, -1.23, 10.87], [-5.42, -5.79, 10.92], [-5.92, -3.18, 11.43], [-7.05, -4.69, 11.73], [-6.01, -8.47, 11.93], [-8.4, -7.12, 12.35], [-9.44, -1.92, 12.55], [-8.32, -3.41, 12.84], [-7.82, -0.84, 13.36], [-6.51, -5.28, 13.43], [-7.27, -8.02, 13.56], [-4.88, -5.02, 14.76], [-8.9, -7.76, 14.9], [-5.43, -3.23, 14.96], [-5.93, -0.66, 15.48], [-7.05, -2.14, 15.77], [-6.01, -5.93, 15.97], [-8.4, -4.58, 16.39], [-9.44, -8.36, 16.6], [-8.32, -0.87, 16.88], [-7.82, -7.27, 17.41], [-6.51, -2.74, 17.47], [-7.27, -5.48, 17.61], [-4.88, -2.48, 18.8], [-8.9, -5.22, 18.94], [-5.43, -0.69, 19.0], [-5.93, -7.09, 19.53], [-7.05, -8.58, 19.81], [-6.01, -3.39, 20.02], [-8.4, -2.03, 20.44], [-9.41, -5.82, 20.67], [-8.37, -7.36, 20.97], [-7.83, -4.76, 21.46], [-6.45, -0.18, 21.53], [-7.33, -2.97, 21.69], [-4.83, -8.75, 22.68], [-8.91, -2.62, 23.0], [-5.54, -7.1, 23.0], [-5.9, -4.25, 24.11], [-6.82, -5.29, 25.52], [-6.21, -1.03, 23.98], [-8.44, -9.06, 25.1], [-9.64, -3.09, 24.71], [-8.44, -4.54, 24.88], [-8.09, -1.8, 26.14], [-6.18, -3.98, 26.7], [-7.25, -0.13, 25.68], [-9.59, -1.51, 6.8], [-4.05, -3.56, 6.94], [-10.46, -8.74, 6.69], [-10.3, -6.0, 7.2], [-11.65, -7.28, 7.52], [-1.4, -2.27, 7.87], [-3.74, -0.83, 8.28], [-4.61, -4.58, 8.42], [-3.21, -5.85, 8.67], [-3.16, -3.4, 9.57], [-11.22, -7.93, 9.26], [-2.5, -1.66, 9.56], [-9.64, -7.58, 10.71], [-4.12, -1.23, 10.87], [-10.2, -5.79, 10.92], [-10.7, -3.18, 11.43], [-11.83, -4.69, 11.73], [-10.78, -8.47, 11.93], [-13.17, -7.12, 12.35], [-4.67, -1.92, 12.55], [-3.54, -3.41, 12.84], [-3.04, -0.84, 13.36], [-11.28, -5.28, 13.43], [-12.05, -8.02, 13.56], [-9.66, -5.02, 14.76], [-13.67, -7.76, 14.9], [-10.21, -3.23, 14.96], [-1.16, -0.66, 15.48], [-2.28, -2.14, 15.77], [-10.78, -5.93, 15.97], [-3.62, -4.58, 16.39], [-4.67, -8.36, 16.6], [-3.54, -0.87, 16.88], [-12.6, -7.27, 17.41], [-1.73, -2.74, 17.47], [-12.05, -5.48, 17.61], [-9.66, -2.48, 18.8], [-4.12, -5.22, 18.94], [-0.66, -0.69, 19.0], [-10.71, -7.09, 19.53], [-11.83, -8.58, 19.81], [-10.78, -3.39, 20.02], [-3.62, -2.03, 20.44], [-4.68, -5.78, 20.67], [-13.11, -7.3, 20.94], [-3.06, -4.73, 21.47], [-1.68, -0.25, 21.47], [-2.48, -2.95, 21.64], [-9.81, -8.89, 22.95], [-3.95, -2.67, 23.11], [-10.41, -7.21, 23.43], [-10.85, -4.42, 23.88], [-11.98, -5.88, 24.46], [-1.29, -0.78, 23.89], [-13.38, -8.43, 24.55], [-4.61, -2.98, 24.85], [-3.56, -4.49, 25.49], [-1.38, -1.04, 26.64], [-11.31, -6.46, 26.06], [-6.65, -8.72, 25.39], [-6.37, -4.28, 45.15], [-2.78, -4.65, 45.15], [-2.19, -2.97, 44.11], [-11.74, -5.96, 44.36], [-7.96, -3.94, 43.42], [-10.75, -4.99, 43.41], [-8.45, -6.39, 42.74], [-10.25, -2.54, 42.74], [-9.35, -4.47, 41.92], [-4.58, -4.47, 41.89], [-10.21, -6.39, 41.04], [-8.49, -2.55, 41.04], [-10.88, -4.05, 40.47], [-7.83, -4.89, 40.47], [-11.74, -5.96, 39.61], [-2.19, -2.97, 39.61], [-3.06, -4.04, 38.75], [-6.09, -4.89, 38.75], [-8.48, -3.4, 38.16], [-10.23, -5.54, 38.16], [-4.58, -4.46, 37.3], [-9.35, -4.47, 37.3], [-10.23, -3.4, 36.45], [-8.48, -5.54, 36.45], [-6.09, -4.04, 35.86], [-3.06, -4.89, 35.86], [-6.96, -5.96, 35.0], [-11.74, -5.96, 35.0], [-7.84, -4.04, 34.14], [-10.86, -4.89, 34.15], [-8.48, -6.39, 33.55], [-10.23, -2.54, 33.55], [-9.35, -4.46, 32.7], [-4.58, -4.47, 32.7], [-10.22, -6.39, 31.84], [-8.49, -2.55, 31.84], [-10.85, -4.04, 31.23], [-7.84, -4.89, 31.25], [-11.75, -5.94, 30.4], [-2.17, -2.97, 30.37], [-3.05, -4.05, 29.54], [-6.08, -4.9, 29.54], [-8.42, -3.48, 28.88], [-10.23, -5.57, 28.89], [-9.39, -7.5, 28.25], [-9.27, -4.57, 28.0], [-10.02, -3.49, 27.07], [-8.45, -5.81, 27.25], [-1.59, -1.29, 45.15], [-7.56, -1.66, 45.15], [-11.74, -8.95, 44.11], [-6.96, -2.97, 44.36], [-3.18, -0.95, 43.42], [-5.98, -2.0, 43.41], [-3.68, -3.4, 42.74], [-10.25, -8.52, 42.74], [-4.58, -1.47, 41.92], [-9.35, -1.47, 41.89], [-5.44, -3.39, 41.04], [-8.49, -8.53, 41.04], [-6.1, -1.05, 40.47], [-3.05, -1.9, 40.47], [-6.96, -2.97, 39.61], [-11.74, -8.95, 39.61], [-7.84, -1.05, 38.75], [-1.31, -1.9, 38.75], [-3.7, -0.4, 38.16], [-5.45, -2.54, 38.16], [-9.35, -1.47, 37.3], [-4.58, -1.47, 37.3], [-5.45, -0.4, 36.45], [-3.7, -2.54, 36.45], [-1.32, -1.05, 35.86], [-7.84, -1.9, 35.86], [-2.19, -2.97, 35.0], [-6.97, -2.97, 35.0], [-3.06, -1.05, 34.14], [-6.09, -1.9, 34.15], [-3.7, -3.4, 33.55], [-10.23, -8.53, 33.55], [-4.58, -1.47, 32.7], [-9.35, -1.47, 32.7], [-5.45, -3.39, 31.84], [-8.48, -8.54, 31.84], [-6.14, -1.04, 31.26], [-3.04, -1.9, 31.24], [-6.99, -2.97, 30.38], [-7.03, -0.0, 30.39], [-7.87, -1.08, 29.5], [-1.28, -1.92, 29.51], [-3.6, -0.4, 28.94], [-5.46, -2.5, 29.03], [-4.61, -4.44, 28.1], [-4.55, -1.47, 28.13], [-5.36, -0.27, 27.38], [-3.81, -2.64, 27.3], [-11.14, -7.27, 45.15], [-7.56, -7.64, 45.15], [-6.97, -5.96, 44.11], [-6.96, -8.95, 44.36], [-12.74, -6.93, 43.42], [-5.98, -7.98, 43.41], [-8.45, -0.41, 42.74], [-5.48, -5.53, 42.74], [-4.58, -7.46, 41.92], [-9.35, -7.46, 41.89], [-0.66, -0.4, 41.04], [-3.72, -5.54, 41.04], [-6.1, -7.04, 40.47], [-12.6, -7.88, 40.47], [-6.96, -8.96, 39.61], [-6.97, -5.96, 39.61], [-7.84, -7.03, 38.75], [-10.86, -7.88, 38.75], [-3.7, -6.39, 38.16], [-5.45, -8.53, 38.16], [-9.35, -7.46, 37.3], [-4.58, -7.46, 37.3], [-5.45, -6.39, 36.45], [-13.26, -8.53, 36.45], [-10.87, -7.03, 35.86], [-7.84, -7.88, 35.86], [-11.74, -8.96, 35.0], [-6.97, -8.95, 35.0], [-12.62, -7.03, 34.14], [-6.09, -7.88, 34.15], [-8.48, -0.4, 33.55], [-5.45, -5.54, 33.55], [-4.58, -7.46, 32.7], [-9.35, -7.46, 32.7], [-0.66, -0.4, 31.85], [-3.7, -5.54, 31.85], [-6.09, -7.03, 31.27], [-12.66, -7.88, 31.22], [-6.91, -8.95, 30.4], [-6.96, -5.96, 30.41], [-7.85, -7.05, 29.59], [-10.9, -7.87, 29.58], [-3.64, -6.35, 28.91], [-5.47, -8.45, 28.94], [-9.4, -1.56, 27.98], [-4.54, -7.42, 28.08], [-5.27, -6.32, 27.15], [-13.27, -8.59, 27.3]], "largest_force_eV_per_A": 0.044}, "notes_on_the_results": {"known_limit": "The crystals have begun to react or mix, which the values include, where atoms have lost at least half of their shortest bonds to their own crystal and are bonded to the other: 2 O of TeO₂ (from Te to Zr).", "warnings": ["The joined cell has rearranged, moving an atom of O in TeO₂ by 2.9 Å, and another search could end elsewhere."]}, "run_times": ["structure search with the learned potential PET-MAD and D3 (264 atoms): 1,243 s on 16 vCPUs (AMD EPYC).", "r²SCAN+rVV10 potentials and edges of a bulk crystal in our DFT code, 2 runs (12 atoms): 5 s each on 16 vCPUs (AMD EPYC).", "HSE06 band edges of a bulk crystal in our DFT code, 2 runs (12 atoms): 9 to 10 s each on 16 vCPUs (AMD EPYC).", "r²SCAN+rVV10 relaxation of a slab in our DFT code, 3 runs (120 to 264 atoms): 73 to 800 s each on 16 vCPUs (AMD EPYC).", "r²SCAN+rVV10 single point of a slab in our DFT code (264 atoms): 281 s on 60 vCPUs (AMD EPYC).", "r²SCAN+rVV10 single point of a slab in our DFT code, 2 runs (120 to 144 atoms): 131 to 140 s each on 16 vCPUs (AMD EPYC)."]}